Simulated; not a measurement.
{"material": "P-3m1 Hf₂N₂S(0001) on C2/m As₂Te₃(001)", "family": "junctions of semiconductors and insulators", "design": {"substrate": "As2Te3", "film": "Hf2N2S", "fit": 1}, "method": "One abrupt interface between two stoichiometric slabs in vacuum, at 0 K, with the film strained to the substrate. Indices are on the axes of each space group's standard setting. Each crystal was relaxed beforehand in r²SCAN+rVV10 in VASP. The learned potential PET-MAD ranked its faces and endings, and with D3 chose the arrangement, and but for magnetic metals and some other magnets set the film's thinning and inner displacements and each slab's far face, which DFT holds as they are. r²SCAN+rVV10 in our DFT code (PAW, 480 eV, dipole correction) relaxed up to 6 Å on each side of the interface, and the same atoms of each slab alone, for up to three pairs of endings. The values are those of the pair with the highest work of separation less the cost of its two cuts, which is the potential's less what the bare slabs gain in DFT. Band edges are those of the unstrained bulk crystals in HSE06, plus any spin–orbit shift from r²SCAN in VASP, lined up by the atoms' potentials in each slab's middle, and followed to the interface along any field there.", "check_against_measurements": {"summary": "The valence offsets were compared with published measurements on 103 pairs, whatever face was measured, and the conduction offsets on 40, many of them derived from measured gaps. They were 0.91 and 0.93 eV off (root mean square). Half of the valence offsets were within 0.38 eV, but 19 missed by over 1 eV, and the worst by 3.9 eV. Sorted afterwards, those with a face that is said to be made neutral by a partly filled plane, or with a warning of a field, did no better than predicting no change, and those with a gap of over 6 eV were about 1.2 eV off. The work and the dipole are unchecked. About a fifth of the library was added after this comparison: most of its magnets, ordered alloys and semimetals, every crystal of over 24 atoms, and those with Pr, Nd or a noble gas.", "properties": {"valence offset": {"bar": "missed, with a mean error in a change of 0.92 eV, against a bar of 0.35 and 1.76 for predicting no change", "least_change_taken_as_resolved": "0.95 eV"}, "conduction offset": {"bar": "missed, with a mean error in a change of 0.70 eV, against a bar of 0.35 and 1.42 for predicting no change", "least_change_taken_as_resolved": "0.95 eV"}}}, "known_limit": "Our DFT code often warns that a k-mesh, which is shifted off Γ, lacks the crystal's symmetry. For 107 bulk crystals with that warning, the HSE06 gaps were within 0.1 eV of VASP's. Its effect on the slabs is untested.", "warnings": ["Spin–orbit coupling may close or invert As₂Te₃'s gap, which these edges don't allow for, so they may be out by a few tenths of an eV.", "Nothing tests how far the two crystals would react in time, or whether this interface could be grown. Other faces, endings or oxygen contents can give very different values."], "substrate": {"formula": "As2Te3", "space_group": "C2/m", "lattice_lengths_A": [14.653, 4.022, 10.022], "face": "(001)", "cells_in_the_ending": 1, "outer_planes_before_relaxing": "As, Te at 1.0 Å, Te at 1.5 Å, As at 3.0 Å", "on_the_relaxed_bare_face": "each element's outermost atom lies at a depth of 0.0 Å for As and 0.8 Å for Te", "hse06_gap_eV": 0.67, "r2scan_rvv10_gap_without_spin_orbit_coupling_eV": 0.57, "spin_orbit_coupling_included": true, "bare_ionisation_energy_eV": 4.89, "bare_electron_affinity_eV": 4.23}, "film": {"formula": "Hf2N2S", "space_group": "P-3m1", "lattice_lengths_A": [3.571, 3.571, 6.394], "face": "(0001)", "cells_in_the_ending": 1, "outer_planes_before_relaxing": "N, Hf at 0.4 Å, S at 2.3 Å", "on_the_relaxed_bare_face": "each element's outermost atom lies at a depth of 0.0 Å for N, 0.5 Å for Hf and 2.4 Å for S", "note": "The lattice lengths are the unstrained crystal's, and the bare levels the strained film's.", "hse06_gap_eV": 1.75, "r2scan_rvv10_gap_without_spin_orbit_coupling_eV": 1.18, "spin_orbit_coupling_included": true, "bare_ionisation_energy_eV": 6.05, "bare_electron_affinity_eV": 4.3}, "fit": "8 cells of Hf₂N₂S(0001) on 3 of As₂Te₃(001), with [14-50] along [1-30], in 88.4 Å² and 250 atoms; the film is strained by +2.6% and −2.5% in the plane and +0.1% along its normal", "values": {"valence_offset_eV": -1.07, "conduction_offset_eV": 0.02, "work_of_separation_J_per_m2": 0.42, "shortest_distance_across_A": 1.96, "interface_dipole_eV": 0.09, "alignment": "between types I and II, as the two conduction edges are nearly level"}, "standard_errors": {}, "definitions": {"valence_offset_eV": "The film's valence edge less the substrate's.", "conduction_offset_eV": "The film's conduction edge less the substrate's.", "work_of_separation_J_per_m2": "The energy to part the interface into two relaxed slabs, with the film still strained.", "shortest_distance_across_A": "The shortest distance between an atom of the substrate and one of the film.", "interface_dipole_eV": "How far joining raises the film's levels against the substrate's, from where a common vacuum level puts them."}, "search": ["the learned potential PET-MAD, with D3's dispersion, relaxed 32 placings, and has a work of separation of 0.44 J/m² for this one", "As₂Te₃ ends, before relaxing and in one cell of its face, in As, Te at 1.0 Å, Te at 1.5 Å, As at 3.0 Å", "Hf₂N₂S ends, before relaxing and in one cell of its face, in N, Hf at 0.4 Å, S at 2.3 Å"], "other_endings": [], "bonding": "shortest distance across 1.96 Å (N–As, the film's atom first); contacts within 1.17 times their covalent radii and 0.7 Å of both atoms' shortest: N–As 1.1 per nm² at 1.96 Å, Hf–As 2.3 per nm² at 2.85–3.05 Å, Hf–Te 2.3 per nm² at 3.07–3.53 Å", "structure": {"cell_A": [[-6.032, -7.327, 0.0], [6.032, -7.327, 0.0], [0.0, 0.0, 69.12]], "symbols": "As Te Te As Te Te As Te Te As As Te Te As Te Te As Te Te As As Te Te As Te Te As Te Te As As Te Te As Te Te As Te Te As As Te Te As Te Te As Te Te As As Te Te As Te Te As Te Te As As Te Te As Te Te As Te Te As As Te Te As Te Te As Te Te As As Te Te As Te Te As Te Te As N Hf S Hf N N Hf S Hf N N Hf S Hf N N Hf S Hf N N Hf S Hf N N Hf S Hf N N Hf S Hf N N Hf S Hf N N Hf S Hf N N Hf S Hf N N Hf S Hf N N Hf S Hf N N Hf S Hf N N Hf S Hf N N Hf S Hf N N Hf S Hf N N Hf S Hf N N Hf S Hf N N Hf S Hf N N Hf S Hf N N Hf S Hf N N Hf S Hf N N Hf S Hf N N Hf S Hf N N Hf S Hf N N Hf S Hf N N Hf S Hf N N Hf S Hf N N Hf S Hf N N Hf S Hf N N Hf S Hf N N Hf S Hf N", "substrate_atoms": 90, "positions_from_the_learned_potential_A": [[0.01, -0.35, 7.17], [-2.01, -5.22, 8.02], [4.04, -8.75, 8.61], [-0.0, -6.03, 9.99], [0.0, -3.52, 11.09], [-2.01, -7.03, 11.74], [-2.01, -4.5, 12.84], [4.02, -9.21, 14.3], [0.0, -5.41, 14.77], [0.0, -2.97, 15.8], [-2.01, -6.78, 17.05], [-2.01, -4.35, 18.08], [4.02, -7.87, 18.55], [0.0, -5.25, 20.01], [0.0, -2.72, 21.09], [-2.01, -6.23, 21.74], [-2.01, -3.69, 22.83], [4.02, -8.4, 24.29], [0.0, -4.6, 24.76], [0.0, -2.16, 25.79], [-2.01, -5.97, 27.04], [-2.01, -3.54, 28.07], [0.0, -7.06, 28.54], [0.0, -4.44, 30.0], [0.04, -1.93, 31.1], [-1.94, -5.45, 31.71], [-2.02, -2.93, 32.81], [3.85, -7.55, 34.14], [-0.01, -3.44, 35.09], [0.1, -0.87, 35.5], [-2.0, -7.68, 7.17], [2.01, -5.22, 8.02], [-4.01, -8.75, 8.61], [4.02, -6.03, 9.99], [-2.01, -10.85, 11.09], [2.01, -7.03, 11.74], [2.01, -4.5, 12.84], [-4.02, -9.21, 14.3], [4.02, -5.41, 14.77], [-2.01, -10.3, 15.8], [2.01, -6.78, 17.05], [2.01, -4.35, 18.08], [-4.02, -7.87, 18.55], [4.02, -5.25, 20.01], [-2.01, -10.05, 21.09], [2.01, -6.23, 21.74], [2.01, -3.69, 22.83], [-4.02, -8.4, 24.29], [-2.01, -11.92, 24.76], [-2.01, -9.49, 25.79], [2.01, -5.97, 27.04], [2.01, -3.54, 28.07], [4.02, -7.06, 28.54], [-2.01, -11.77, 30.0], [-2.03, -9.26, 31.13], [1.98, -5.46, 31.69], [2.09, -2.82, 32.9], [-4.0, -7.48, 33.92], [-1.94, -11.28, 34.81], [-1.9, -8.98, 36.06], [2.03, -7.68, 7.17], [0.0, -12.55, 8.02], [0.01, -8.75, 8.61], [-4.03, -6.03, 9.99], [2.01, -10.85, 11.09], [-0.0, -14.36, 11.74], [-0.0, -11.83, 12.84], [-0.0, -9.21, 14.3], [-4.02, -5.41, 14.77], [2.01, -10.3, 15.8], [-0.0, -14.11, 17.05], [0.0, -11.68, 18.08], [0.0, -7.87, 18.55], [-4.02, -5.25, 20.01], [2.01, -10.05, 21.09], [0.0, -13.55, 21.74], [-0.0, -11.02, 22.83], [-0.0, -8.4, 24.29], [2.01, -11.92, 24.76], [2.01, -9.49, 25.79], [-0.0, -13.3, 27.04], [0.0, -10.87, 28.07], [-4.02, -7.06, 28.54], [2.01, -11.77, 30.0], [2.03, -9.28, 31.09], [-0.08, -12.75, 31.74], [0.0, -10.37, 32.91], [0.09, -7.53, 35.11], [2.06, -11.35, 34.65], [2.27, -8.98, 35.68], [-0.06, -14.58, 61.95], [-4.06, -7.25, 61.41], [0.94, -1.75, 59.52], [5.93, -7.25, 57.63], [-4.09, -7.25, 57.18], [5.91, -7.25, 55.46], [-4.11, -7.25, 55.02], [0.91, -1.76, 53.12], [5.93, -7.25, 51.23], [-4.09, -7.25, 50.78], [5.91, -7.25, 49.06], [-4.11, -7.25, 48.62], [0.91, -1.76, 46.72], [5.93, -7.25, 44.82], [-4.09, -7.25, 44.38], [5.89, -7.25, 42.68], [-4.13, -7.25, 42.23], [0.84, -1.75, 40.34], [5.85, -7.27, 38.41], [-4.16, -7.25, 37.97], [2.96, -5.42, 61.95], [-1.05, -12.75, 61.41], [3.96, -7.25, 59.52], [2.92, -5.42, 57.63], [-1.07, -12.74, 57.18], [2.89, -5.42, 55.46], [-1.1, -12.74, 55.02], [3.92, -7.25, 53.12], [2.91, -5.42, 51.23], [-1.07, -12.74, 50.78], [2.89, -5.42, 49.06], [-1.1, -12.74, 48.62], [3.92, -7.25, 46.72], [2.91, -5.42, 44.82], [-1.07, -12.74, 44.38], [2.87, -5.41, 42.67], [-1.11, -12.75, 42.24], [3.9, -7.25, 40.34], [2.88, -5.37, 38.52], [-1.13, -12.76, 37.93], [-3.08, -5.42, 61.95], [-1.05, -5.42, 61.41], [-2.08, -7.25, 59.52], [-3.12, -5.42, 57.63], [-1.07, -5.42, 57.18], [-3.14, -5.42, 55.46], [-1.1, -5.42, 55.02], [-2.11, -7.25, 53.12], [-3.12, -5.42, 51.23], [-1.07, -5.42, 50.78], [-3.14, -5.42, 49.06], [-1.1, -5.42, 48.62], [-2.11, -7.25, 46.72], [-3.12, -5.42, 44.82], [-1.07, -5.42, 44.38], [-3.16, -5.42, 42.66], [-1.11, -5.41, 42.22], [-2.12, -7.27, 40.3], [-3.18, -5.43, 38.5], [-1.17, -5.43, 37.9], [-0.06, -10.92, 61.95], [1.97, -10.92, 61.41], [0.94, -12.74, 59.52], [-0.1, -10.91, 57.63], [1.94, -10.91, 57.18], [-0.13, -10.91, 55.46], [1.92, -10.91, 55.02], [0.91, -12.75, 53.12], [-0.1, -10.91, 51.23], [1.94, -10.91, 50.78], [-0.13, -10.91, 49.06], [1.92, -10.91, 48.62], [0.91, -12.75, 46.72], [-0.1, -10.91, 44.82], [1.94, -10.91, 44.38], [-0.14, -10.91, 42.67], [1.91, -10.91, 42.22], [0.86, -12.75, 40.35], [-0.12, -11.02, 38.52], [1.86, -10.96, 37.97], [-3.08, -9.08, 61.95], [-1.05, -9.09, 61.41], [-2.08, -10.91, 59.52], [-3.12, -9.08, 57.63], [-1.07, -9.08, 57.18], [-3.14, -9.08, 55.46], [-1.1, -9.08, 55.02], [-2.11, -10.92, 53.12], [-3.12, -9.08, 51.23], [-1.07, -9.08, 50.78], [-3.14, -9.08, 49.06], [-1.1, -9.08, 48.62], [-2.11, -10.92, 46.72], [-3.12, -9.08, 44.82], [-1.07, -9.08, 44.38], [-3.16, -9.08, 42.67], [-1.11, -9.08, 42.23], [-2.14, -10.9, 40.34], [-3.27, -9.07, 38.57], [-1.15, -9.17, 37.84], [2.96, -9.08, 61.95], [-1.05, -1.76, 61.41], [-2.08, -3.59, 59.52], [2.92, -9.08, 57.63], [-1.07, -1.75, 57.18], [2.89, -9.08, 55.46], [-1.1, -1.75, 55.02], [-2.11, -3.59, 53.12], [2.91, -9.08, 51.23], [-1.07, -1.75, 50.78], [2.89, -9.08, 49.06], [-1.1, -1.75, 48.62], [-2.11, -3.59, 46.72], [2.91, -9.08, 44.82], [-1.07, -1.75, 44.38], [2.87, -9.08, 42.66], [-1.12, -1.75, 42.23], [-2.14, -3.61, 40.31], [2.82, -9.06, 38.46], [-1.2, -1.76, 37.95], [-0.06, -7.25, 61.95], [1.97, -7.25, 61.41], [0.94, -9.08, 59.52], [-0.1, -7.25, 57.63], [1.94, -7.25, 57.18], [-0.13, -7.25, 55.46], [1.92, -7.25, 55.02], [0.91, -9.08, 53.12], [-0.1, -7.25, 51.23], [1.94, -7.25, 50.78], [-0.13, -7.25, 49.06], [1.92, -7.25, 48.62], [0.91, -9.08, 46.72], [-0.1, -7.25, 44.82], [1.94, -7.25, 44.38], [-0.14, -7.25, 42.67], [1.9, -7.24, 42.22], [0.84, -9.07, 40.29], [-0.12, -7.17, 38.37], [1.91, -7.15, 37.99], [-0.06, -3.59, 61.95], [1.97, -3.59, 61.41], [0.94, -5.42, 59.52], [-0.1, -3.59, 57.63], [1.94, -3.59, 57.18], [-0.13, -3.59, 55.46], [1.92, -3.59, 55.02], [0.91, -5.42, 53.12], [-0.1, -3.59, 51.23], [1.94, -3.59, 50.78], [-0.13, -3.59, 49.06], [1.92, -3.59, 48.62], [0.91, -5.42, 46.72], [-0.1, -3.59, 44.82], [1.94, -3.59, 44.38], [-0.14, -3.58, 42.67], [1.9, -3.58, 42.23], [0.84, -5.43, 40.31], [-0.19, -3.59, 38.31], [1.89, -3.55, 37.98]], "relaxed_positions_A": [[0.01, -0.35, 7.17], [-2.01, -5.22, 8.02], [4.04, -8.75, 8.61], [-0.0, -6.03, 9.99], [0.0, -3.52, 11.09], [-2.01, -7.03, 11.74], [-2.01, -4.5, 12.84], [4.02, -9.21, 14.3], [0.0, -5.41, 14.77], [0.0, -2.97, 15.8], [-2.01, -6.78, 17.05], [-2.01, -4.35, 18.08], [4.02, -7.87, 18.55], [0.0, -5.25, 20.01], [0.0, -2.72, 21.09], [-2.01, -6.23, 21.74], [-2.01, -3.69, 22.83], [4.02, -8.4, 24.29], [0.0, -4.6, 24.76], [0.0, -2.16, 25.79], [-2.01, -5.97, 27.04], [-2.01, -3.54, 28.07], [0.0, -7.06, 28.54], [0.0, -4.44, 30.0], [0.01, -1.93, 31.09], [-1.95, -5.45, 31.71], [-2.05, -2.97, 32.79], [3.84, -7.54, 34.08], [-0.02, -3.4, 35.2], [0.05, -0.81, 35.49], [-2.0, -7.68, 7.17], [2.01, -5.22, 8.02], [-4.01, -8.75, 8.61], [4.02, -6.03, 9.99], [-2.01, -10.85, 11.09], [2.01, -7.03, 11.74], [2.01, -4.5, 12.84], [-4.02, -9.21, 14.3], [4.02, -5.41, 14.77], [-2.01, -10.3, 15.8], [2.01, -6.78, 17.05], [2.01, -4.35, 18.08], [-4.02, -7.87, 18.55], [4.02, -5.25, 20.01], [-2.01, -10.05, 21.09], [2.01, -6.23, 21.74], [2.01, -3.69, 22.83], [-4.02, -8.4, 24.29], [-2.01, -11.92, 24.76], [-2.01, -9.49, 25.79], [2.01, -5.97, 27.04], [2.01, -3.54, 28.07], [4.02, -7.06, 28.54], [-2.01, -11.77, 30.0], [-2.03, -9.26, 31.15], [1.97, -5.39, 31.71], [2.06, -2.76, 32.85], [-4.0, -7.44, 33.94], [-1.92, -11.3, 34.84], [-1.85, -9.0, 36.08], [2.03, -7.68, 7.17], [0.0, -12.55, 8.02], [0.01, -8.75, 8.61], [-4.03, -6.03, 9.99], [2.01, -10.85, 11.09], [-0.0, -14.36, 11.74], [0.0, -11.83, 12.84], [0.0, -9.21, 14.3], [-4.02, -5.41, 14.77], [2.01, -10.3, 15.8], [0.0, -14.11, 17.05], [0.0, -11.68, 18.08], [0.0, -7.87, 18.55], [-4.02, -5.25, 20.01], [2.01, -10.05, 21.09], [0.0, -13.55, 21.74], [0.0, -11.02, 22.83], [0.0, -8.4, 24.29], [2.01, -11.92, 24.76], [2.01, -9.49, 25.79], [0.0, -13.3, 27.04], [0.0, -10.87, 28.07], [-4.02, -7.06, 28.54], [2.01, -11.77, 30.0], [2.03, -9.29, 31.14], [-0.07, -12.78, 31.74], [-0.01, -10.41, 32.94], [0.09, -7.6, 34.95], [2.06, -11.37, 34.64], [2.26, -8.98, 35.66], [-0.05, -14.58, 61.99], [-4.05, -7.26, 61.46], [0.95, -1.76, 59.56], [5.94, -7.25, 57.67], [-4.08, -7.25, 57.22], [5.92, -7.25, 55.51], [-4.1, -7.25, 55.06], [0.92, -1.76, 53.16], [5.94, -7.25, 51.27], [-4.08, -7.25, 50.82], [5.92, -7.25, 49.1], [-4.1, -7.25, 48.66], [0.92, -1.76, 46.76], [5.94, -7.25, 44.87], [-4.08, -7.25, 44.42], [5.91, -7.26, 42.71], [-4.12, -7.26, 42.26], [0.88, -1.74, 40.37], [5.87, -7.27, 38.4], [-4.14, -7.26, 38.0], [2.97, -5.42, 61.99], [-1.03, -12.75, 61.46], [3.97, -7.25, 59.56], [2.93, -5.42, 57.67], [-1.06, -12.75, 57.22], [2.9, -5.42, 55.51], [-1.08, -12.75, 55.06], [3.94, -7.26, 53.16], [2.93, -5.42, 51.27], [-1.06, -12.75, 50.82], [2.9, -5.42, 49.1], [-1.08, -12.75, 48.66], [3.94, -7.26, 46.76], [2.93, -5.42, 44.87], [-1.06, -12.75, 44.42], [2.89, -5.42, 42.7], [-1.1, -12.75, 42.27], [3.91, -7.24, 40.37], [2.9, -5.38, 38.53], [-1.11, -12.76, 37.96], [-3.06, -5.42, 61.99], [-1.03, -5.43, 61.46], [-2.06, -7.25, 59.56], [-3.1, -5.42, 57.67], [-1.06, -5.42, 57.22], [-3.13, -5.42, 55.51], [-1.08, -5.42, 55.06], [-2.1, -7.26, 53.16], [-3.11, -5.42, 51.27], [-1.06, -5.42, 50.82], [-3.13, -5.42, 49.1], [-1.08, -5.42, 48.66], [-2.1, -7.26, 46.76], [-3.11, -5.42, 44.87], [-1.06, -5.42, 44.42], [-3.14, -5.43, 42.7], [-1.1, -5.42, 42.26], [-2.11, -7.27, 40.35], [-3.15, -5.45, 38.51], [-1.15, -5.45, 37.92], [-0.05, -10.92, 61.99], [1.98, -10.92, 61.46], [0.95, -12.75, 59.56], [-0.09, -10.92, 57.67], [1.96, -10.92, 57.22], [-0.11, -10.92, 55.51], [1.93, -10.92, 55.06], [0.92, -12.75, 53.16], [-0.09, -10.92, 51.27], [1.96, -10.92, 50.82], [-0.11, -10.92, 49.1], [1.93, -10.92, 48.66], [0.92, -12.75, 46.76], [-0.09, -10.92, 44.87], [1.96, -10.92, 44.42], [-0.12, -10.92, 42.7], [1.93, -10.92, 42.25], [0.88, -12.74, 40.38], [-0.1, -11.03, 38.54], [1.88, -10.98, 38.0], [-3.06, -9.09, 61.99], [-1.03, -9.09, 61.46], [-2.06, -10.92, 59.56], [-3.1, -9.09, 57.67], [-1.06, -9.08, 57.22], [-3.13, -9.08, 55.51], [-1.08, -9.08, 55.06], [-2.1, -10.92, 53.16], [-3.11, -9.08, 51.27], [-1.06, -9.08, 50.82], [-3.13, -9.08, 49.1], [-1.08, -9.08, 48.66], [-2.1, -10.92, 46.76], [-3.11, -9.08, 44.87], [-1.06, -9.08, 44.42], [-3.14, -9.09, 42.7], [-1.09, -9.08, 42.27], [-2.13, -10.91, 40.38], [-3.24, -9.08, 38.57], [-1.08, -9.16, 37.88], [2.97, -9.09, 61.99], [-1.03, -1.76, 61.46], [-2.06, -3.59, 59.56], [2.93, -9.09, 57.67], [-1.06, -1.76, 57.22], [2.9, -9.08, 55.51], [-1.08, -1.76, 55.06], [-2.1, -3.59, 53.16], [2.93, -9.08, 51.27], [-1.06, -1.76, 50.82], [2.9, -9.08, 49.1], [-1.08, -1.76, 48.66], [-2.1, -3.59, 46.76], [2.93, -9.08, 44.87], [-1.06, -1.76, 44.42], [2.89, -9.08, 42.7], [-1.1, -1.76, 42.26], [-2.12, -3.61, 40.35], [2.84, -9.07, 38.44], [-1.2, -1.76, 37.98], [-0.05, -7.26, 61.99], [1.98, -7.26, 61.46], [0.95, -9.08, 59.56], [-0.09, -7.25, 57.67], [1.96, -7.25, 57.22], [-0.11, -7.25, 55.51], [1.93, -7.25, 55.06], [0.92, -9.09, 53.16], [-0.09, -7.25, 51.27], [1.96, -7.25, 50.82], [-0.11, -7.25, 49.1], [1.93, -7.25, 48.66], [0.92, -9.09, 46.76], [-0.09, -7.25, 44.87], [1.96, -7.25, 44.42], [-0.12, -7.25, 42.7], [1.92, -7.25, 42.25], [0.86, -9.08, 40.33], [-0.09, -7.16, 38.45], [1.91, -7.14, 38.01], [-0.05, -3.59, 61.99], [1.98, -3.59, 61.46], [0.95, -5.42, 59.56], [-0.09, -3.59, 57.67], [1.96, -3.59, 57.22], [-0.11, -3.59, 55.51], [1.93, -3.59, 55.06], [0.92, -5.42, 53.16], [-0.09, -3.59, 51.27], [1.96, -3.59, 50.82], [-0.11, -3.59, 49.1], [1.93, -3.59, 48.66], [0.92, -5.42, 46.76], [-0.09, -3.59, 44.87], [1.96, -3.59, 44.42], [-0.12, -3.59, 42.7], [1.92, -3.59, 42.26], [0.87, -5.43, 40.35], [-0.17, -3.59, 38.26], [1.92, -3.55, 38.0]], "largest_force_eV_per_A": 0.058}, "run_times": ["structure search with the learned potential PET-MAD and D3 (250 atoms): 497 s on 16 vCPUs (AMD EPYC).", "r²SCAN+rVV10 potentials and edges of a bulk crystal in our DFT code, 2 runs (5 to 10 atoms): 5 to 6 s each on 16 vCPUs (AMD EPYC).", "HSE06 band edges of a bulk crystal in our DFT code, 2 runs (5 to 10 atoms): 7 to 19 s each on 16 vCPUs (AMD EPYC).", "r²SCAN+rVV10 relaxation of a slab in our DFT code, 3 runs (90 to 250 atoms): 145 to 2,125 s each on 16 vCPUs (AMD EPYC).", "r²SCAN+rVV10 single point of a slab in our DFT code, 3 runs (90 to 250 atoms): 58 to 555 s each on 16 vCPUs (AMD EPYC, Intel Xeon)."]}